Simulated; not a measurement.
{"formula": "Li2AgP2O7", "space_group": "C2/c", "property": "a calculation that gave no result", "of": {"calculation": "magnetocrystalline anisotropy", "settings": {"functional": "r2SCAN", "self-consistent": false}}, "method": {"name": "magnetocrystalline anisotropy, for the crystal as relaxed in r²SCAN", "program": "dft"}, "notes": ["The remaining notes are on the crystal's structure and ground state.", "r²SCAN can choose the wrong magnetic order, or give one to a crystal that really has none."], "caution": "The crystal's structure or ground state is in some doubt; see the notes after the results.", "structure": {"cell": {"a": 15.496, "b": 5.063, "c": 8.835, "beta": 115.65}, "sites": [["Li", "8f", 0.1913, 0.1433, 0.0515], ["Ag", "4a", 0, 0, 0], ["P", "8f", 0.1046, 0.3711, 0.3148], ["O", "4e", 0, 0.5087, 0.25], ["O", "8f", 0.1089, 0.1555, 0.4392], ["O", "8f", 0.1105, 0.2527, 0.1596], ["O", "8f", 0.1767, 0.4132, 0.8891]], "relaxed_in": "r²SCAN", "starting_structure": "a guess, made by putting other elements into another crystal's structure, and relaxing or resizing it with learned potentials"}, "ground_state": {"method": "r²SCAN", "program": "dft", "energy_above_hull_meV_per_atom": 0, "magnetic_order": "antiferromagnetic"}, "notes_on_the_results": {"notes": ["The anisotropy is not settled, since second variation couldn't be solved, and self-consistent runs alone aren't made for an order of so low a symmetry. The finest k-mesh has 60 points, with a smearing of 0.05 eV.", "The remaining notes are on the crystal's structure and ground state.", "Without a U, the gap in r²SCAN of a compound with moments on an open d shell can be several times too narrow."]}, "run_times": {"this_calculation": ["r²SCAN single point with force-theorem magnetic anisotropy, stopped by an error (24 atoms, 60 k-points, spin-polarised): 72 s on 16 vCPUs (Intel Xeon).", "r²SCAN single point (24 atoms, 60 k-points, spin-polarised): 26 s on 16 vCPUs (Intel Xeon).", "pymatgen, Ewald sums of magnetic dipoles: 1 s on 4 vCPUs (AMD EPYC).", "Together these used 26 vCPU-minutes."]}}